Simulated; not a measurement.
{"formula": "KPb2I5", "space_group": "I4/mcm", "property": "phonon spectrum", "method": {"name": "harmonic phonons by finite displacements in r²SCAN+rVV10", "program": "The DFT code for the forces and phonopy 4.13 for the interpolation, with our own scripts for the force constants and sums", "known_error": "In our tests of r²SCAN on insulators without moments, the highest optical frequency at Γ, without any longitudinal shift, was typically 1.3% from the measured one (91 crystals) and the entropy at 298 K 1.2% (62), with nine in ten within about 6 and 4%, but one soft polar mode was 30% too low."}, "notes": ["The force constants are from frozen waves at 4 distinct wavevectors, on a superlattice that is at least 17 Å across.", "The LO–TO splitting is from Born charges and ε∞ found by perturbation theory with r²SCAN.", "The optical frequencies at Γ are without the shift of the longitudinal modes.", "The sums over the modes are given whether or not the crystal survives to each temperature, and leave out anharmonicity and thermal expansion.", "An instability between the calculated wavevectors could be missed, as could a weak one to a uniform strain.", "The Debye temperature is that of a Debye spectrum with the same mean frequency, and can lie far from the usual one, which rests on the sound waves.", "The dispersion's lines are in the reciprocal axes of the conventional cell, and run from Γ up to the wave that doubles the primitive cell. A point with * is interpolated, which is least sure for the lowest branches, and can make a real mode imaginary. At ζ = 0 the longitudinal modes have their shift for that direction.", "Wavevectors q are in the reciprocal axes of the conventional cell.", "The vibrations are calculated without spin–orbit coupling, which can shift them with such heavy atoms.", "The remaining notes are on the crystal's structure and ground state.", "Without spin–orbit coupling, the gap in r²SCAN+rVV10 of a halide of Tl or Pb is typically about 10% too narrow.", "With spin–orbit coupling a gap in r²SCAN+rVV10 is usually too narrow, so it needn't be nearer the real one than the gap without."], "values": {"has_imaginary_modes": false, "highest_frequency_cm-1": 123, "optical_frequencies_at_gamma_cm-1": [23, 23, 25, 25, 29, 29, 37, 37, 40, 48, 49, 51, 52, 52, 54, 54, 55, 56, 59, 60, 60, 60, 66, 71, 73, 73, 73, 75, 77, 77, 78, 79, 79, 80, 80, 93, 93, 93, 93, 96, 104, 107, 107, 110, 114], "highest_longitudinal_frequency_at_gamma_cm-1": 121, "frequencies_at_zone_boundary_cm-1": {"q = (0, 0, 1)": [16, 16, 20, 26, 26, 26, 28, 28, 31, 37, 37, 40, 42, 42, 48, 54, 54, 56, 57, 59, 59, 59, 60, 63, 63, 64, 66, 67, 74, 75, 75, 77, 77, 81, 83, 83, 85, 89, 90, 90, 91, 94, 94, 101, 106, 106, 118, 123], "q = (1/2, 1/2, 0)": [16, 17, 22, 24, 28, 29, 31, 31, 32, 34, 35, 36, 42, 47, 48, 49, 52, 53, 54, 58, 59, 60, 60, 64, 65, 71, 72, 72, 73, 74, 75, 78, 79, 80, 83, 86, 88, 89, 89, 90, 92, 96, 97, 98, 100, 108, 114, 121], "q = (1/2, 0, 1/2)": [20, 20, 26, 26, 28, 28, 34, 34, 37, 37, 40, 40, 44, 44, 46, 46, 48, 48, 55, 55, 58, 58, 61, 61, 67, 67, 71, 71, 73, 73, 76, 76, 79, 79, 84, 84, 88, 88, 90, 90, 95, 95, 104, 104, 106, 106, 115, 115]}, "dispersion_cm-1": {"(ζ, 0, 0)": {"ζ = 0": [0, 0, 0, 23, 25, 25, 29, 29, 37, 37, 40, 48, 48, 49, 51, 52, 54, 54, 55, 56, 59, 60, 60, 60, 61, 66, 71, 73, 73, 75, 77, 77, 78, 79, 79, 80, 80, 90, 93, 93, 93, 96, 104, 104, 107, 110, 114, 118], "ζ = 1/2*": [20, 20, 24, 27, 27, 29, 32, 35, 35, 39, 40, 40, 43, 44, 45, 48, 48, 50, 55, 56, 57, 58, 63, 64, 65, 67, 68, 72, 72, 73, 77, 78, 80, 81, 81, 84, 87, 89, 90, 90, 93, 99, 101, 103, 105, 110, 111, 117], "ζ = 1": [16, 16, 20, 26, 26, 26, 28, 28, 31, 37, 37, 40, 42, 42, 48, 54, 54, 56, 57, 59, 59, 59, 60, 63, 63, 64, 66, 67, 74, 75, 75, 77, 77, 81, 83, 83, 85, 89, 90, 90, 91, 94, 94, 101, 106, 106, 118, 123]}, "(ζ, ζ, 0)": {"ζ = 0": [0, 0, 0, 23, 25, 25, 29, 29, 37, 37, 40, 48, 48, 49, 51, 52, 54, 54, 55, 56, 59, 60, 60, 60, 61, 66, 71, 73, 73, 75, 77, 77, 78, 79, 79, 80, 80, 90, 93, 93, 93, 96, 104, 104, 107, 110, 114, 118], "ζ = 1/4*": [14, 16, 22, 22, 26, 29, 31, 32, 34, 34, 36, 43, 44, 44, 45, 50, 52, 53, 53, 58, 58, 60, 60, 65, 67, 69, 70, 71, 72, 74, 75, 76, 79, 80, 81, 82, 86, 91, 91, 93, 93, 100, 102, 102, 103, 105, 114, 119], "ζ = 1/2": [16, 17, 22, 24, 28, 29, 31, 31, 32, 34, 35, 36, 42, 47, 48, 49, 52, 53, 54, 58, 59, 60, 60, 64, 65, 71, 72, 72, 73, 74, 75, 78, 79, 80, 83, 86, 88, 89, 89, 90, 92, 96, 97, 98, 100, 108, 114, 121]}, "(0, 0, ζ)": {"ζ = 0": [0, 0, 0, 23, 23, 25, 25, 29, 29, 37, 37, 40, 48, 49, 51, 52, 52, 54, 54, 55, 56, 59, 60, 60, 60, 71, 72, 73, 73, 73, 77, 77, 78, 79, 79, 80, 80, 93, 93, 93, 93, 93, 96, 104, 107, 107, 114, 121], "ζ = 1/2*": [12, 12, 20, 22, 22, 22, 26, 29, 29, 37, 37, 40, 46, 46, 48, 51, 54, 55, 55, 56, 56, 60, 61, 62, 62, 65, 70, 74, 74, 74, 75, 76, 76, 78, 81, 81, 84, 91, 91, 92, 92, 94, 94, 103, 107, 107, 116, 122], "ζ = 1": [16, 16, 20, 26, 26, 26, 28, 28, 31, 37, 37, 40, 42, 42, 48, 54, 54, 56, 57, 59, 59, 59, 60, 63, 63, 64, 66, 67, 74, 75, 75, 77, 77, 81, 83, 83, 85, 89, 90, 90, 91, 94, 94, 101, 106, 106, 118, 123]}}, "density_of_states": {"bin_width_cm-1": 10, "percent_of_modes": [0, 2, 11, 10, 11, 13, 9, 15, 10, 10, 6, 4, 0]}, "mean_frequency_cm-1": 64, "mean_frequency_by_element_cm-1": {"K": 75, "Pb": 49, "I": 68}, "debye_temperature_of_the_mean_frequency_K": 123, "widest_gap_cm-1": 0, "zero_point_energy_meV_per_atom": 11.9, "vibrational_free_energy_meV_per_atom": {"50 K": 9, "100 K": -4, "200 K": -45, "298 K": -98, "600 K": -307, "1000 K": -644}, "vibrational_entropy_J_per_K_mol_atoms": {"50 K": 16.0, "100 K": 30.7, "200 K": 47.2, "298 K": 57.0, "600 K": 74.4, "1000 K": 87.1}, "isochoric_heat_capacity_J_per_K_mol_atoms": {"50 K": 18.6, "100 K": 23.0, "200 K": 24.4, "298 K": 24.7, "600 K": 24.9, "1000 K": 24.9}, "isochoric_specific_heat_at_298_K_J_per_g_K": 0.182, "mean_on_site_force_constant_N_per_m": {"K": 13, "Pb": 39, "I": 40}, "rms_displacement_along_one_axis_at_298_K_Å": {"K": 0.206, "Pb": 0.183, "I": 0.161}, "rms_displacement_along_one_axis_at_0_K_Å": {"K": 0.078, "Pb": 0.047, "I": 0.049}, "rms_displacement_by_axis_at_298_K_Å": {"K": {"c": 0.203, "perpendicular to c": 0.207}, "Pb": {"c": 0.198, "perpendicular to c": 0.174}, "I": {"c": 0.169, "perpendicular to c": 0.157}}}, "structure": {"cell": {"a": 8.899, "c": 15.312}, "sites": [["K", "4a", 0, 0, 0.25], ["Pb", "8h", 0.1622, 0.6622, 0], ["I", "4c", 0, 0, 0], ["I", "16l", 0.1562, 0.6562, 0.3596]], "relaxed_in": "r²SCAN+rVV10", "starting_structure": "a guess, made by putting other elements into a known structure and scaling its cell"}, "ground_state": {"method": "r²SCAN+rVV10", "program": "dft", "energy_above_hull_meV_per_atom": 8, "magnetic_order": "none"}, "notes_on_the_results": {"notes": ["The zone's boundary is listed only where a wave doubles the cell. The softest mode there has 86% of its kinetic energy on Pb and 13% on I, and moves the atoms mostly perpendicular to c. Pb moves furthest.", "The spectrum has no gap wider than 6 cm⁻¹."]}, "run_times": {"this_property": ["r²SCAN+rVV10 single point (16 atoms, 4×4×4 k-mesh): 33 s on 4 vCPUs (Intel Xeon).", "r²SCAN+rVV10 single point, 35 runs: from 32 s (16 atoms, 4×4×4 k-mesh) to 2.5 min (32 atoms, 32 k-points) on 16 vCPUs (Intel Xeon), summing to 42 min.", "r²SCAN DFPT permittivity and Born charges with their ground state (16 atoms, 3×3×3 k-mesh, further k-points of its own for the field's response): 42 s on 16 vCPUs (Intel Xeon).", "phonopy, phonon spectrum and thermal properties from given force constants (16 atoms): 5 s on 4 vCPUs (Intel Xeon).", "phonopy, phonon density of states from given force constants (16 atoms): 2 s on 4 vCPUs (Intel Xeon).", "phonopy, phonon dispersion from given force constants (16 atoms): 2 s on 4 vCPUs (Intel Xeon).", "Together these used 11 vCPU-hours."]}}